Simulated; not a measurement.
{"formula": "Ba4Sb2O", "space_group": "I4mm", "property": "effective masses", "method": {"name": "r²SCAN+rVV10 without spin–orbit coupling or phonons, as the bare bands' conductivity masses, averaged over each edge's carriers at 300 K", "program": "The DFT code and BoltzTraP2 26.3.1", "known_error": "In our tests against HSE06 with spin–orbit coupling, r²SCAN's mean masses were 8% off for the electrons of 12 semiconductors and 13% off for the holes of nine, which were mostly too light."}, "notes": ["A carrier's mass is the harmonic mean over directions.", "The distance to the next band is the least at one k-point, among the states within 0.1 eV of the edge.", "Spin–orbit coupling on its heavy atoms can change the masses markedly.", "Coordinates of k are in the reciprocal axes of the conventional cell.", "The remaining notes are on the crystal's structure and ground state.", "Without spin–orbit coupling, a narrow gap in r²SCAN+rVV10 of a compound of Sb, Te, Hg or Tl can be too wide as well as too narrow.", "With spin–orbit coupling a gap in r²SCAN+rVV10 is usually too narrow, so it needn't be nearer the real one than the gap without."], "structure": {"cell": {"a": 5.221, "c": 18.496}, "sites": [["Ba", "2a", 0, 0, 0], ["Ba", "2a", 0, 0, 0.3454], ["Ba", "4b", 0, 0.5, 0.1652], ["Sb", "2a", 0, 0, 0.5298], ["Sb", "2a", 0, 0, 0.8033], ["O", "2a", 0, 0, 0.1463]], "relaxed_in": "r²SCAN+rVV10", "starting_structure": "a guess, made by putting other elements into another crystal's structure, and relaxing or resizing it with learned potentials"}, "values": {"electron_mass_mₑ": 0.26, "electron_masses_by_direction_mₑ": {"in the ab plane": 0.19, "along c": 0.87}, "electron_density_of_states_mass_mₑ": 0.3, "effective_density_of_conduction_states_at_300_K_per_cm3": 4.1e+18, "conduction_bottom_at": "zone-boundary point k = (0, 0, 1)", "distance_to_the_next_conduction_band_eV": 0.35, "hole_mass_mₑ": 0.36, "hole_masses_by_direction_mₑ": {"in the ab plane": 0.25, "along c": 2.7}, "hole_density_of_states_mass_mₑ": 0.9, "effective_density_of_valence_states_at_300_K_per_cm3": 2.2e+19, "valence_top_at": "zone-boundary point k = (0, 0, 1)", "distance_to_the_next_valence_band_eV": 0.0}, "ground_state": {"method": "r²SCAN+rVV10", "program": "dft", "energy_above_hull_meV_per_atom": 0, "magnetic_order": "none"}, "notes_on_the_results": {"notes": ["Two bands meet at the valence top."]}, "run_times": {"this_property": ["r²SCAN+rVV10 single point with band energies, 3 runs (7 atoms, 100 k-points): from 8 s (bands at 1 k-point) to 22 s (bands at 68 k-points) on 4 vCPUs (AMD EPYC), summing to 41 s.", "r²SCAN+rVV10 single point with band energies, 4 runs (7 atoms, 100 k-points): from 11 s (bands at 106 k-points) to 19 s (bands at 320 k-points) on 16 vCPUs (AMD EPYC), summing to 61 s.", "BoltzTraP2, band interpolation and Boltzmann transport (7 atoms, 6 bands, 364 irreducible k-points): 11 s on 4 vCPUs (Intel Xeon).", "Together these used 20 vCPU-minutes."]}}